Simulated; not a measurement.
{"series": "Adsorption of compounds of Hf on a free monolayer of WSe₂", "what_changes": "the ligands", "about": "These values are gathered from the members' own records, and the series may have further members that aren't given here. A pair of members is compared in the methods that have both. The methods disagree on it if two put it in opposite orders, each by more than any stated margin, and it's otherwise too close to tell if one is within that margin. Signs are counted likewise. A percentage is null where the mean size is within the margin. Agreement between methods doesn't show that they're right.", "quantities": [{"quantity": "adsorption energy, in eV", "methods_and_checks": ["Plane-wave PAW DFT, with one adsorbate in a periodic slab's cell. A learned potential proposed the poses, r²SCAN+rVV10 relaxed the best, and the other functionals took its lowest structure, which they relaxed again on metals and left as it was elsewhere, so another form may be lower in them. Each value is for the lowest structure found in which the adsorbate stays whole, counted from the clean slab and the free adsorbate, and is negative for binding. A member that reacted in every start, or in effect in its lowest structure, is missing. Reactions weren't searched for and no barrier was calculated, so a member with no remark on a lower product may be only metastable too. Members can also differ in their cell, as each one's coverage shows, and unlike surfaces in their slab's thickness and in how fully they're ended."], "members": [{"member": "HfCl4", "note": "0.7 per nm²; no bond to the surface; its class is unchecked against measurements", "r²SCAN+rVV10": -0.45, "rev-vdW-DF2": -0.41, "RPBE-D3": -0.54, "HSE06-D3": -0.83, "ωB97M-V": -0.56}, {"member": "Hf(NMe2)4", "note": "0.7 per nm²; no bond to the surface; its class is unchecked against measurements", "r²SCAN+rVV10": -0.72, "rev-vdW-DF2": -0.64, "RPBE-D3": -0.89, "HSE06-D3": -1.15, "ωB97M-V": -0.87}, {"member": "HfCp(NMe2)3", "note": "0.7 per nm²; no bond to the surface; its class is unchecked against measurements", "r²SCAN+rVV10": -0.75, "rev-vdW-DF2": -0.67, "RPBE-D3": -0.89, "HSE06-D3": -1.16, "ωB97M-V": -0.92}, {"member": "Hf(NEtMe)4", "note": "0.7 per nm²; no bond to the surface; its class is unchecked against measurements", "r²SCAN+rVV10": -0.86, "rev-vdW-DF2": -0.79, "RPBE-D3": -1.04, "HSE06-D3": -1.37, "ωB97M-V": -1.04}], "agreement": {"margin": 0.05, "all methods": {"on_each_member's_sign": {"agree": 4, "disagree": 0}, "on_each_pair's_order": {"agree": 5, "disagree": 0, "too_close_to_tell": 1}}, "rev-vdW-DF2 against r²SCAN+rVV10": {"on_each_member's_sign": {"agree": 4, "disagree": 0}, "on_each_pair's_order": {"agree": 5, "disagree": 0, "too_close_to_tell": 1}, "mean_difference": 0.0675, "mean_absolute_difference_as_percent_of_the_mean_size": 9.7, "mean_absolute_difference_in_changes_between_members_as_percent_of_their_mean_size": 10.3}, "RPBE-D3 against r²SCAN+rVV10": {"on_each_member's_sign": {"agree": 4, "disagree": 0}, "on_each_pair's_order": {"agree": 5, "disagree": 0, "too_close_to_tell": 1}, "mean_difference": -0.145, "mean_absolute_difference_as_percent_of_the_mean_size": 20.9, "mean_absolute_difference_in_changes_between_members_as_percent_of_their_mean_size": 23.8}, "HSE06-D3 against r²SCAN+rVV10": {"on_each_member's_sign": {"agree": 4, "disagree": 0}, "on_each_pair's_order": {"agree": 5, "disagree": 0, "too_close_to_tell": 1}, "mean_difference": -0.432, "mean_absolute_difference_as_percent_of_the_mean_size": 62.2, "mean_absolute_difference_in_changes_between_members_as_percent_of_their_mean_size": 32.5}, "ωB97M-V against r²SCAN+rVV10": {"on_each_member's_sign": {"agree": 4, "disagree": 0}, "on_each_pair's_order": {"agree": 5, "disagree": 0, "too_close_to_tell": 1}, "mean_difference": -0.153, "mean_absolute_difference_as_percent_of_the_mean_size": 21.9, "mean_absolute_difference_in_changes_between_members_as_percent_of_their_mean_size": 18.3}}}]}